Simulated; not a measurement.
{"subject": "Diffusion of Nb along the Σ7 (321)[-111] symmetric tilt boundary of Mo (bcc)", "series": ["Solutes and the host's own atoms diffusing along the Σ7 (321)[-111] symmetric tilt boundary of Mo (bcc), in which the moving element changes", "Diffusion of Nb along grain boundaries of Mo (bcc), in which the boundary changes", "Diffusion of Nb along the Σ7 (321)[-111] symmetric tilt boundary of metals, in which the host changes"], "method": "Plane-wave PAW r²SCAN, at a cutoff of 450 eV, with no spin–orbit coupling, zero-point energy, tunnelling or entropy. The periodic cell has 150 sites and one defect, 9.3 Å from its images. Its size is fixed, as are the atoms at its second boundary, 12.9 Å away. The perfect crystal's cell has 128 sites, and meshes that are about as dense. A learned potential proposed the defect's forms and the hops between them, some of several atoms at once, within about 4.5 Å of the boundary. An optimiser of ours then relaxed on r²SCAN's forces the forms that might be lowest, and the forms and saddles of the lowest routes, aiming at 0.03 eV/Å, on 4 k-points and with a Gaussian smearing of 0.25 eV. Those runs had no spin. It passed by those of the host's hops that the potential, corrected by the case's DFT results, put about 0.3 eV or more under their route's top. For some lesser hop it found only a path that stays under the route's top, and no saddle. Hops in which atoms pass from site to site in a ring round the cell were left out. Each relaxed hop was traced from end to end, in steps that move no atom by more than about 1 Å, so a short one may have no points but its ends and its top. No frequencies were calculated. Each energy is a single point on 26 k-points, with a search for lower electronic states, extrapolated from a smearing of 0.15 eV. There the program solves a few k-points and interpolates to the rest, and the search's trials take a coarser mesh. The other methods are such single points on r²SCAN's deciding structures, on 26 k-points, scaled to their own volume of Mo: PBEsol (300 eV, lengths × 0.9932) and RPBE (300 eV, lengths × 1.008). Lengths, charges and moments are r²SCAN's. A route is a chain of hops that carries Nb on without end, at least partly along the named direction, and its migration barrier is its highest point over that defect's lowest form. A guest and its vacancy or extra atom travel together, within about half the cell's width, so routes on which they part are left out. Each activation energy counts from the lowest state in its own cell, so where the boundary binds the mover it can have a higher one than the crystal and still carry more. An activation energy adds the cost of forming that defect from the lowest state of Nb in the same cell, with the host's atoms taken from or given to the perfect crystal.", "known_errors": "In random cases without a gap, a second search, twice as hard and on another potential, changed the easiest direction's value by 0.03 eV on average (2% of the mean value), and by over 0.1 eV in 4 of 32, and the other direction's by 0.02 eV on average (1% of the mean value), and by over 0.1 eV in 3 of 32. In tests, mostly of metals' grain boundaries, a new search in a cell of about twice the area changed the easiest direction's value by 0.15 eV on average (8% of the mean value), and by over 0.1 eV in 7 of 12, and the other direction's by 0.13 eV on average (6% of the mean value), and by over 0.1 eV in 3 of 11. One ordered boundary or interface at 0 K isn't a real one, which is more disordered and has many routes.", "lab_check": "This sort missed its lab check, of activation energies in metals. Differences between guests in one metal were off by 0.41 eV, or 148% of their measured size. Differences between metals' self-diffusion were off by 0.50 eV, or 54% of their measured size. Most guests' measurements are of the triple product, which includes segregation, and were compared with the route's top over the guest in the perfect crystal. The median of three of our higher-energy boundaries stood for a polycrystal. Each was taken in its easiest direction, though a real polycrystal needs the harder ones too.", "clean_boundary": {"method": "r²SCAN", "crystal": "bcc", "sigma": 7, "disorientation_deg": 38.21, "energy_J_m2": 1.988, "excess_volume_A": 0.24, "work_of_separation_J_m2": 4.53, "roomiest_hole_radius_A": 2.08, "roomiest_hole_radius_in_the_bulk_A": 1.76, "repeat_in_coincidence_cells": 1, "found_by": "A search of 2,444 trials on interatomic potentials, ranked by the learned PET-MAD, varied the grains' slide, the boundary's number of atoms and its repeat, at the crystal's composition. r²SCAN relaxed the lowest candidates, and this is the lowest of those that ended soundly, or the simplest that ties with it."}, "doubts": ["Some of these results are doubtful; see the notes after them."], "in_the_perfect_crystal": [{"defect": "Nb on a site", "searched": {"PET-MAD": {"starts": 5, "forms": 1}, "r²SCAN": {"forms": 1}}, "forms": [{"form": "A", "Nb": {"neighbours_A": {"Mo": [2.75, 2.75, 2.75, 2.75, 2.75, 2.75, 2.75, 2.75, 3.16, 3.16, 3.16, 3.16, 3.16, 3.16]}, "next_atom_beyond_those_A": 4.46, "Voronoi_volume_A3": 15.9, "from_the_nearest_Mo_site_A": 0.0, "Bader_charge_e": 0.69}, "over_the_lowest_form_eV": {"r²SCAN": 0.0}}], "lowest_form_over_the_lowest_state_of_Nb_here_eV": {"r²SCAN": 0.0, "PBEsol": 0.0, "RPBE": 0.0}}, {"defect": "Nb in place of Mo, with one Mo vacancy", "searched": {"PET-MAD": {"starts": 25, "forms": 5, "paths": 16}, "r²SCAN": {"forms": 5, "paths": 3, "further_tops_looked_at": 1}}, "forms": [{"form": "A", "Nb": {"neighbours_A": {"Mo": [2.74, 2.74, 2.74, 2.74, 2.75, 2.75, 2.75, 2.75, 3.16, 3.16, 3.16, 3.16, 3.19, 3.19]}, "next_atom_beyond_those_A": 4.46, "Voronoi_volume_A3": 15.9, "from_the_nearest_Mo_site_A": 0.0, "Bader_charge_e": 0.67}, "emptiest_Mo_site_before_it_was_emptied": {"neighbours_A": {"Mo": [2.73, 2.73, 2.73, 2.73, 2.73, 2.73, 2.73, 2.73, 3.15, 3.15, 3.15, 3.15, 3.15, 3.15]}, "next_atom_beyond_those_A": 4.46, "Voronoi_volume_A3": 15.6}, "nearest_atom_to_that_site_now_A": 2.71, "Nb_to_that_A": 6.3, "over_the_lowest_form_eV": {"r²SCAN": 0.0}}, {"form": "B", "Nb": {"neighbours_A": {"Mo": [2.74, 2.75, 2.75, 2.75, 2.75, 2.75, 2.75, 2.77, 3.16, 3.16, 3.16, 3.16, 3.16, 3.17]}, "next_atom_beyond_those_A": 4.46, "Voronoi_volume_A3": 16.0, "from_the_nearest_Mo_site_A": 0.0, "Bader_charge_e": 0.69}, "emptiest_Mo_site_before_it_was_emptied": {"neighbours_A": {"Mo": [2.73, 2.73, 2.73, 2.73, 2.73, 2.73, 2.73, 2.73, 3.15, 3.15, 3.15, 3.15, 3.15, 3.15]}, "next_atom_beyond_those_A": 4.46, "Voronoi_volume_A3": 15.6}, "nearest_atom_to_that_site_now_A": 2.7, "Nb_to_that_A": 5.22, "over_the_lowest_form_eV": {"r²SCAN": 0.01}}, {"form": "C", "Nb": {"neighbours_A": {"Mo": [2.75, 2.75, 2.75, 2.75, 2.75, 2.75, 2.75, 2.75, 3.15, 3.15, 3.15, 3.15, 3.17, 3.17]}, "next_atom_beyond_those_A": 4.45, "Voronoi_volume_A3": 15.9, "from_the_nearest_Mo_site_A": 0.01, "Bader_charge_e": 0.69}, "emptiest_Mo_site_before_it_was_emptied": {"neighbours_A": {"Mo": [2.73, 2.73, 2.73, 2.73, 2.73, 2.73, 2.73, 2.73, 3.15, 3.15, 3.15, 3.15, 3.15, 3.15]}, "next_atom_beyond_those_A": 4.46, "Voronoi_volume_A3": 15.6}, "nearest_atom_to_that_site_now_A": 2.7, "Nb_to_that_A": 4.44, "over_the_lowest_form_eV": {"r²SCAN": 0.02}}, {"form": "D", "Nb": {"neighbours_A": {"Mo": [2.72, 2.72, 2.72, 2.76, 2.77, 2.77, 2.82, 3.11, 3.11, 3.11, 3.2, 3.2, 3.2]}, "next_atom_beyond_those_A": 4.36, "Voronoi_volume_A3": 17.7, "from_the_nearest_Mo_site_A": 0.09, "Bader_charge_e": 0.72}, "emptiest_Mo_site_before_it_was_emptied": {"neighbours_A": {"Mo": [2.73, 2.73, 2.73, 2.73, 2.73, 2.73, 2.73, 2.73, 3.15, 3.15, 3.15, 3.15, 3.15, 3.15]}, "next_atom_beyond_those_A": 4.46, "Voronoi_volume_A3": 15.6}, "nearest_atom_to_that_site_now_A": 2.64, "Nb_to_that_A": 2.64, "over_the_lowest_form_eV": {"r²SCAN": 0.03}}], "lowest_form_over_the_lowest_state_of_Nb_here_eV": {"r²SCAN": 3.05, "PBEsol": 2.96, "RPBE": 2.75}, "main_hops": [{"hop": 1, "between_forms": ["D", "D"], "atoms_that_move_A": [["Nb", 2.55]], "Nb_at_the_top": {"neighbours_A": {"Mo": [2.69, 2.69, 2.69, 2.7, 2.7, 2.7]}, "next_atom_beyond_those_A": 3.38, "Voronoi_volume_A3": 19.8, "Bader_charge_e": 0.71}, "top_over_its_two_ends_eV": {"r²SCAN": [1.14, 1.14]}, "top_over_the_lowest_form_eV": {"r²SCAN": 1.17}}, {"hop": 2, "between_forms": ["D", "C"], "atoms_that_move_A": [["Mo", 2.68]], "Mo_at_the_top": {"neighbours_A": {"Mo": [2.65, 2.66, 2.66, 2.7, 2.71, 2.71]}, "next_atom_beyond_those_A": 3.19, "Voronoi_volume_A3": 19.3, "Bader_charge_e": 0.1}, "top_over_its_two_ends_eV": {"r²SCAN": [1.36, 1.37]}, "top_over_the_lowest_form_eV": {"r²SCAN": 1.39}}], "lowest_route_in_any_direction": {"hops_in_a_repeat": 7, "repeat_A": 2.74, "highest_hop": 2, "migration_barrier_eV": {"r²SCAN": 1.39, "PBEsol": 1.29, "RPBE": 1.23}}}, {"defect": "Nb as an interstitial, or on a site beside an interstitial Mo atom", "not_calculated": "The learned potential put this defect's forms, and any routes that it found, over 1 eV above another's."}], "at_the_boundary": [{"defect": "Nb on a site", "searched": {"PET-MAD": {"starts": 26, "forms": 10}, "r²SCAN": {"forms": 1}}, "forms": [{"form": "A", "Nb": {"height_A": 0.81, "neighbours_A": {"Mo": [2.75, 2.76, 2.79, 2.82, 2.84, 2.99, 3.01, 3.09, 3.22, 3.22, 3.32, 3.37, 3.38]}, "next_atom_beyond_those_A": 3.5, "Voronoi_volume_A3": 18.7, "from_the_nearest_Mo_site_A": 0.16, "Bader_charge_e": 0.73}, "over_the_lowest_form_eV": {"r²SCAN": 0.0}}], "lowest_form_over_the_lowest_state_of_Nb_here_eV": {"r²SCAN": 0.0, "PBEsol": 0.0, "RPBE": 0.0}}, {"defect": "Nb in place of Mo, with one Mo vacancy", "searched": {"PET-MAD": {"starts": 292, "forms": 276, "paths": 581}, "r²SCAN": {"forms": 29, "paths": 24, "further_tops_looked_at": 15}}, "forms": [{"form": "A", "Nb": {"height_A": 0.69, "neighbours_A": {"Mo": [2.75, 2.8, 2.83, 2.96, 2.98, 2.99, 3.09, 3.14, 3.23, 3.3, 3.3, 3.33, 3.47, 3.55, 3.55]}, "next_atom_beyond_those_A": 4.17, "Voronoi_volume_A3": 20.1, "from_the_nearest_Mo_site_A": 0.34, "Bader_charge_e": 0.77}, "emptiest_Mo_site_before_it_was_emptied": {"height_A": 0.54, "neighbours_A": {"Mo": [2.5, 2.57, 2.64, 2.73, 2.73, 2.73, 2.77, 2.94, 3.05, 3.05, 3.09, 3.14]}, "next_atom_beyond_those_A": 3.86, "Voronoi_volume_A3": 15.5}, "nearest_atom_to_that_site_now_A": 2.24, "Nb_to_that_A": 2.49, "over_the_lowest_form_eV": {"r²SCAN": 0.0}}, {"form": "B", "Nb": {"height_A": 1.23, "neighbours_A": {"Mo": [2.63, 2.71, 2.74, 2.77, 2.97, 2.98, 3.05, 3.14, 3.21, 3.25, 3.32]}, "next_atom_beyond_those_A": 3.4, "Voronoi_volume_A3": 19.5, "from_the_nearest_Mo_site_A": 0.6, "Bader_charge_e": 0.71}, "emptiest_Mo_site_before_it_was_emptied": {"height_A": 0.54, "neighbours_A": {"Mo": [2.5, 2.57, 2.64, 2.73, 2.73, 2.73, 2.77, 2.94, 3.05, 3.05, 3.09, 3.14]}, "next_atom_beyond_those_A": 3.86, "Voronoi_volume_A3": 15.5}, "nearest_atom_to_that_site_now_A": 1.92, "Nb_to_that_A": 1.92, "over_the_lowest_form_eV": {"r²SCAN": 0.27}}, {"form": "C", "Nb": {"height_A": 0.38, "neighbours_A": {"Mo": [2.47, 2.68, 2.69, 2.74, 2.74, 2.76, 2.8, 3.06, 3.12, 3.17, 3.19]}, "next_atom_beyond_those_A": 3.54, "Voronoi_volume_A3": 16.8, "from_the_nearest_Mo_site_A": 0.2, "Bader_charge_e": 0.46}, "emptiest_Mo_site_before_it_was_emptied": {"height_A": 1.78, "neighbours_A": {"Mo": [2.5, 2.59, 2.65, 2.7, 2.73, 2.73, 2.76, 2.94, 3.05, 3.05, 3.1, 3.24]}, "next_atom_beyond_those_A": 3.7, "Voronoi_volume_A3": 15.7}, "nearest_atom_to_that_site_now_A": 2.26, "Nb_to_that_A": 2.78, "over_the_lowest_form_eV": {"r²SCAN": 0.95}}, {"form": "D", "Nb": {"height_A": 0.73, "neighbours_A": {"Mo": [2.71, 2.75, 2.76, 2.8, 2.83, 2.84, 2.86, 3.04, 3.19, 3.22, 3.24, 3.3]}, "next_atom_beyond_those_A": 3.72, "Voronoi_volume_A3": 19.0, "from_the_nearest_Mo_site_A": 0.14, "Bader_charge_e": 0.67}, "emptiest_Mo_site_before_it_was_emptied": {"height_A": 0.75, "neighbours_A": {"Mo": [2.69, 2.73, 2.73, 2.76, 2.76, 2.77, 2.79, 2.81, 3.14, 3.14, 3.14, 3.21, 3.24]}, "next_atom_beyond_those_A": 3.9, "Voronoi_volume_A3": 16.4}, "nearest_atom_to_that_site_now_A": 2.6, "Nb_to_that_A": 2.6, "over_the_lowest_form_eV": {"r²SCAN": 1.47}}, {"form": "E", "Nb": {"height_A": 0.75, "neighbours_A": {"Mo": [2.64, 2.8, 2.81, 2.82, 2.84, 2.89, 2.9, 3.06, 3.07, 3.13, 3.2, 3.39]}, "next_atom_beyond_those_A": 3.7, "Voronoi_volume_A3": 19.0, "from_the_nearest_Mo_site_A": 0.17, "Bader_charge_e": 0.65}, "emptiest_Mo_site_before_it_was_emptied": {"height_A": 0.75, "neighbours_A": {"Mo": [2.69, 2.73, 2.73, 2.76, 2.76, 2.77, 2.79, 2.81, 3.14, 3.14, 3.14, 3.21, 3.24]}, "next_atom_beyond_those_A": 3.9, "Voronoi_volume_A3": 16.4}, "nearest_atom_to_that_site_now_A": 2.56, "Nb_to_that_A": 2.56, "over_the_lowest_form_eV": {"r²SCAN": 1.47}}, {"form": "F", "Nb": {"height_A": 1.72, "neighbours_A": {"Mo": [2.55, 2.62, 2.66, 2.73, 2.74, 2.78, 2.85, 2.94, 3.07, 3.09, 3.15]}, "next_atom_beyond_those_A": 3.29, "Voronoi_volume_A3": 16.2, "from_the_nearest_Mo_site_A": 0.15, "Bader_charge_e": 0.61}, "emptiest_Mo_site_before_it_was_emptied": {"height_A": 0.75, "neighbours_A": {"Mo": [2.69, 2.73, 2.73, 2.76, 2.76, 2.77, 2.79, 2.81, 3.14, 3.14, 3.14, 3.21, 3.24]}, "next_atom_beyond_those_A": 3.9, "Voronoi_volume_A3": 16.4}, "nearest_atom_to_that_site_now_A": 2.54, "Nb_to_that_A": 5.1, "over_the_lowest_form_eV": {"r²SCAN": 1.65}}, {"form": "G", "Nb": {"height_A": 1.73, "neighbours_A": {"Mo": [2.54, 2.62, 2.67, 2.74, 2.76, 2.82, 2.85, 2.94, 3.09, 3.16]}, "next_atom_beyond_those_A": 3.34, "Voronoi_volume_A3": 17.2, "from_the_nearest_Mo_site_A": 0.17, "Bader_charge_e": 0.53}, "emptiest_Mo_site_before_it_was_emptied": {"height_A": 2.34, "neighbours_A": {"Mo": [2.65, 2.69, 2.72, 2.73, 2.73, 2.81, 2.83, 3.05, 3.14, 3.15, 3.2, 3.25]}, "next_atom_beyond_those_A": 3.42, "Voronoi_volume_A3": 17.1}, "nearest_atom_to_that_site_now_A": 2.47, "Nb_to_that_A": 2.92, "over_the_lowest_form_eV": {"r²SCAN": 1.92}}], "lowest_form_over_the_lowest_state_of_Nb_here_eV": {"r²SCAN": 1.45, "PBEsol": 1.43, "RPBE": 1.34}, "main_hops": [{"hop": 1, "between_forms": ["E", "one that isn't listed"], "atoms_that_move_A": [["Mo", 2.71]], "Mo_at_the_top": {"height_A": 1.66, "neighbours_A": {"Mo": [2.52, 2.54, 2.69, 2.71, 2.73, 2.76, 2.93, 2.99]}, "next_atom_beyond_those_A": 3.25, "Voronoi_volume_A3": 18.0, "Bader_charge_e": 0.01}, "top_over_the_lowest_form_eV": {"r²SCAN": 1.8}}, {"hop": 2, "between_forms": ["one that isn't listed", "one that isn't listed"], "atoms_that_move_A": [["Mo", 2.63]], "Mo_at_the_top": {"height_A": 1.76, "neighbours_A": {"Mo": [2.4, 2.53, 2.58, 2.63, 2.84, 2.84]}, "next_atom_beyond_those_A": 3.18, "Voronoi_volume_A3": 18.2, "Bader_charge_e": -0.02}, "top_over_the_lowest_form_eV": {"r²SCAN": 1.86}}, {"hop": 3, "between_forms": ["D", "one that isn't listed"], "atoms_that_move_A": [["Mo", 2.66]], "Mo_at_the_top": {"height_A": 0.12, "neighbours_A": {"Mo": [2.46, 2.54, 2.57, 2.73, 2.79, 2.95]}, "next_atom_beyond_those_A": 3.16, "Voronoi_volume_A3": 18.5, "Bader_charge_e": 0.05}, "top_over_the_lowest_form_eV": {"r²SCAN": 1.89}}, {"hop": 4, "between_forms": ["D", "E"], "atoms_that_move_A": [["Nb", 2.43]], "Nb_at_the_top": {"height_A": 0.68, "neighbours_A": {"Mo": [2.66, 2.67, 2.72, 2.75, 2.95, 2.95, 3.07, 3.13, 3.32]}, "next_atom_beyond_those_A": 3.52, "Voronoi_volume_A3": 20.3, "Bader_charge_e": 0.67}, "top_over_its_two_ends_eV": {"r²SCAN": [0.44, 0.43]}, "top_over_the_lowest_form_eV": {"r²SCAN": 1.91}}, {"hop": 5, "between_forms": ["C", "B"], "atoms_that_move_A": [["Mo", 2.85], ["Nb", 1.78]], "Nb_at_the_top": {"height_A": 0.42, "neighbours_A": {"Mo": [2.43, 2.62, 2.64, 2.7, 2.75, 2.83, 2.92, 3.03, 3.1, 3.15, 3.17]}, "next_atom_beyond_those_A": 3.69, "Voronoi_volume_A3": 16.7, "Bader_charge_e": 0.5}, "top_over_its_two_ends_eV": {"r²SCAN": [1.11, 1.78]}, "top_over_the_lowest_form_eV": {"r²SCAN": 2.06}}, {"hop": 6, "between_forms": ["one that isn't listed", "one that isn't listed"], "atoms_that_move_A": [["Mo", 2.44]], "Mo_at_the_top": {"height_A": 1.54, "neighbours_A": {"Mo": [2.65, 2.66, 2.82, 2.89, 2.9, 2.95, 3.17], "Nb": [2.85]}, "next_atom_beyond_those_A": 3.44, "Voronoi_volume_A3": 20.3, "Bader_charge_e": 0.0}, "top_over_the_lowest_form_eV": {"r²SCAN": 2.21}}, {"hop": 7, "between_forms": ["one that isn't listed", "C"], "atoms_that_move_A": [["Mo", 2.77]], "Mo_at_the_top": {"height_A": 1.64, "neighbours_A": {"Mo": [2.51, 2.55, 2.7, 2.74, 2.8, 2.89, 3.01], "Nb": [2.7]}, "next_atom_beyond_those_A": 3.28, "Voronoi_volume_A3": 18.2, "Bader_charge_e": -0.05}, "top_over_the_lowest_form_eV": {"r²SCAN": 2.22}}, {"hop": 8, "between_forms": ["F", "G"], "atoms_that_move_A": [["Mo", 2.45]], "Mo_at_the_top": {"height_A": 1.19, "neighbours_A": {"Mo": [2.63, 2.66, 2.75, 2.81, 2.89, 2.89]}, "next_atom_beyond_those_A": 3.2, "Voronoi_volume_A3": 20.4, "Bader_charge_e": 0.06}, "top_over_its_two_ends_eV": {"r²SCAN": [0.63, 0.36]}, "top_over_the_lowest_form_eV": {"r²SCAN": 2.28}}], "lowest_route_along_[-111]": {"hops_in_a_repeat": 7, "repeat_A": {"[-111]": 2.73, "[1-45]": 0.0}, "highest_hop": 4, "migration_barrier_eV": {"r²SCAN": 1.91, "PBEsol": 1.9, "RPBE": 1.73}}, "lowest_route_along_[1-45]": {"hops_in_a_repeat": 25, "repeat_A": {"[-111]": 3.64, "[1-45]": 6.81}, "highest_hop": 8, "migration_barrier_eV": {"r²SCAN": 2.28, "PBEsol": 2.18, "RPBE": 2.05}}}, {"defect": "Nb as an interstitial, or on a site beside an interstitial Mo atom", "searched": {"PET-MAD": {"starts": 221, "forms": 81, "paths": 974}, "r²SCAN": {"forms": 18, "paths": 7, "further_tops_looked_at": 3}}, "forms": [{"form": "A", "Nb": {"height_A": 0.9, "neighbours_A": {"Mo": [2.75, 2.77, 2.77, 2.84, 2.93, 2.97, 3.03, 3.11, 3.13, 3.2, 3.25, 3.33, 3.43]}, "next_atom_beyond_those_A": 3.53, "Voronoi_volume_A3": 18.9, "from_the_nearest_Mo_site_A": 0.06, "Bader_charge_e": 0.76}, "Mo_atom_farthest_off_a_site": {"height_A": 0.61, "neighbours_A": {"Mo": [2.28, 2.4, 2.52, 2.65, 2.68, 2.75]}, "next_atom_beyond_those_A": 2.93, "Voronoi_volume_A3": 14.8, "from_the_nearest_Mo_site_A": 1.63}, "Nb_to_that_A": 3.11, "host_atoms_well_off_their_sites": 1, "over_the_lowest_form_eV": {"r²SCAN": 0.0}}, {"form": "B", "Nb": {"height_A": 0.91, "neighbours_A": {"Mo": [2.74, 2.74, 2.76, 2.84, 2.88, 2.97, 2.99, 3.16, 3.18, 3.21, 3.3, 3.32]}, "next_atom_beyond_those_A": 3.44, "Voronoi_volume_A3": 18.9, "from_the_nearest_Mo_site_A": 0.1, "Bader_charge_e": 0.74}, "Mo_atom_farthest_off_a_site": {"height_A": 0.61, "neighbours_A": {"Mo": [2.28, 2.43, 2.5, 2.67, 2.69, 2.7, 2.84]}, "next_atom_beyond_those_A": 2.97, "Voronoi_volume_A3": 14.8, "from_the_nearest_Mo_site_A": 1.64}, "Nb_to_that_A": 3.3, "host_atoms_well_off_their_sites": 1, "over_the_lowest_form_eV": {"r²SCAN": 0.03}}, {"form": "C", "Nb": {"height_A": 0.89, "neighbours_A": {"Mo": [2.76, 2.76, 2.79, 2.87, 2.98, 3.01, 3.03, 3.09, 3.13, 3.24, 3.25, 3.34, 3.41]}, "next_atom_beyond_those_A": 3.54, "Voronoi_volume_A3": 19.2, "from_the_nearest_Mo_site_A": 0.1, "Bader_charge_e": 0.76}, "Mo_atom_farthest_off_a_site": {"height_A": 0.55, "neighbours_A": {"Mo": [2.27, 2.45, 2.51, 2.66, 2.69, 2.75, 2.93]}, "next_atom_beyond_those_A": 2.99, "Voronoi_volume_A3": 14.6, "from_the_nearest_Mo_site_A": 1.56}, "Nb_to_that_A": 3.01, "host_atoms_well_off_their_sites": 1, "over_the_lowest_form_eV": {"r²SCAN": 0.09}}, {"form": "D", "Nb": {"height_A": 1.79, "neighbours_A": {"Mo": [2.59, 2.65, 2.75, 2.75, 2.76, 2.79, 2.8, 2.98, 2.98, 3.07, 3.11, 3.13, 3.28]}, "next_atom_beyond_those_A": 3.74, "Voronoi_volume_A3": 16.4, "from_the_nearest_Mo_site_A": 0.01, "Bader_charge_e": 0.69}, "Mo_atom_farthest_off_a_site": {"height_A": 0.61, "neighbours_A": {"Mo": [2.29, 2.43, 2.5, 2.67, 2.69, 2.7, 2.83]}, "next_atom_beyond_those_A": 2.98, "Voronoi_volume_A3": 14.9, "from_the_nearest_Mo_site_A": 1.64}, "Nb_to_that_A": 2.98, "host_atoms_well_off_their_sites": 1, "over_the_lowest_form_eV": {"r²SCAN": 0.46}}, {"form": "E", "Nb": {"height_A": 0.61, "neighbours_A": {"Mo": [2.3, 2.44, 2.55, 2.68, 2.7, 2.75, 2.88]}, "next_atom_beyond_those_A": 2.98, "Voronoi_volume_A3": 15.2, "from_the_nearest_Mo_site_A": 1.63, "Bader_charge_e": 0.31}, "over_the_lowest_form_eV": {"r²SCAN": 0.96}}], "lowest_form_over_the_lowest_state_of_Nb_here_eV": {"r²SCAN": 1.69, "PBEsol": 1.67, "RPBE": 1.57}, "main_hops": [{"hop": 1, "between_forms": ["E", "E"], "atoms_that_move_A": [["Nb", 2.73]], "Nb_at_the_top": {"height_A": 0.53, "neighbours_A": {"Mo": [2.4, 2.45, 2.51, 2.59, 2.62, 2.65]}, "next_atom_beyond_those_A": 2.98, "Voronoi_volume_A3": 15.6, "Bader_charge_e": 0.32}, "top_over_its_two_ends_eV": {"r²SCAN": [0.49, 0.49]}, "top_over_the_lowest_form_eV": {"r²SCAN": 1.45}}, {"hop": 2, "between_forms": ["one that isn't listed", "one that isn't listed"], "atoms_that_move_A": [["Nb", 2.78], ["Mo", 2.69], ["Mo", 2.56]], "Nb_at_the_top": {"height_A": 0.04, "neighbours_A": {"Mo": [2.47, 2.61, 2.66, 2.73, 2.78, 2.81, 2.91, 2.92]}, "next_atom_beyond_those_A": 3.18, "Voronoi_volume_A3": 17.0, "Bader_charge_e": 0.55}, "top_over_the_lowest_form_eV": {"r²SCAN": 3.1}}, {"hop": 3, "between_forms": ["E", "D"], "atoms_that_move_A": [["Mo", 2.74], ["Mo", 2.36], ["Nb", 2.35]], "Nb_at_the_top": {"height_A": 0.91, "neighbours_A": {"Mo": [2.47, 2.55, 2.64, 2.66, 2.68, 2.76, 2.77, 2.88, 3.03, 3.11]}, "next_atom_beyond_those_A": 3.2, "Voronoi_volume_A3": 15.6, "Bader_charge_e": 0.54}, "top_over_its_two_ends_eV": {"r²SCAN": [2.18, 2.68]}, "top_over_the_lowest_form_eV": {"r²SCAN": 3.14}}], "lowest_route_along_[-111]": {"hops_in_a_repeat": 1, "repeat_A": {"[-111]": 2.73, "[1-45]": 0.0}, "highest_hop": 1, "migration_barrier_eV": {"r²SCAN": 1.45, "PBEsol": 1.41, "RPBE": 1.38}}, "lowest_route_along_[1-45]": {"hops_in_a_repeat": 14, "repeat_A": {"[-111]": 1.82, "[1-45]": 6.81}, "highest_hop": 3, "migration_barrier_eV": {"r²SCAN": 3.14, "PBEsol": 3.05, "RPBE": 2.9}}}], "result": {"in the perfect crystal": {"carried_in_r²SCAN_by": "Nb in place of Mo, with one Mo vacancy", "activation_energy_eV": {"r²SCAN": 4.44, "PBEsol": 4.26, "RPBE": 3.98}}, "along [-111]": {"carried_in_r²SCAN_by": "Nb as an interstitial, or on a site beside an interstitial Mo atom", "activation_energy_eV": {"r²SCAN": 3.14, "PBEsol": 3.08, "RPBE": 2.95}}, "along [1-45]": {"carried_in_r²SCAN_by": "Nb in place of Mo, with one Mo vacancy", "activation_energy_eV": {"r²SCAN": 3.73, "PBEsol": 3.61, "RPBE": 3.4}}, "segregation_energy_eV_negative_if_bound": {"r²SCAN": -0.27, "PBEsol": -0.26, "RPBE": -0.24}, "easiest_top_over_the_lowest_state_in_the_perfect_crystal_eV": {"r²SCAN": 2.86, "PBEsol": 2.82, "RPBE": 2.71}, "easiest_direction_less_the_perfect_crystal_eV": {"r²SCAN": -1.31, "PBEsol": -1.17, "RPBE": -1.04}, "agreement": "The methods agree on the sign. In r²SCAN, PBEsol and RPBE the activation energy is lower along the boundary. They span 0.27 eV, or 21% of the largest.", "with_the_segregation_energy_counted": {"about": "That difference plus the segregation energy is the change in the activation energy of the flux of Nb, while it's dilute and in equilibrium with the perfect crystal. A strongly bound one soon fills its sites, and then gains less.", "easiest_direction_less_the_perfect_crystal_eV": {"r²SCAN": -1.58, "PBEsol": -1.44, "RPBE": -1.28}, "agreement": "The methods agree on the sign. In r²SCAN, PBEsol and RPBE that flux has a lower activation energy along the boundary. They span 0.30 eV, or 19% of the largest."}, "log10_rates": {"about": "The common logarithm of (kT/h) exp(−E/kT), per second, with that activation energy as E. The prefactor is assumed, and entropies and correlation are left out, so it may be off by a few powers of ten.", "at_100_C": {"easiest direction": {"r²SCAN": -29.5, "PBEsol": -28.7, "RPBE": -27.0, "spread": 2.5}, "perfect crystal": {"r²SCAN": -47.1, "PBEsol": -44.6, "RPBE": -40.9, "spread": 6.2}}, "at_400_C": {"easiest direction": {"r²SCAN": -10.4, "PBEsol": -9.9, "RPBE": -8.9, "spread": 1.5}, "perfect crystal": {"r²SCAN": -20.1, "PBEsol": -18.7, "RPBE": -16.7, "spread": 3.4}}}}, "structures": {"of": "Nb as an interstitial, or on a site beside an interstitial Mo atom, at the boundary, relaxed in r²SCAN", "cell_A": [[7.2764, 6.8065, 0.0], [-6.3669, 6.8065, 0.0], [0.0, 0.0, 25.7458]], "boundary_at_z_A": 12.87, "symbols": "Mo Mo Mo Mo Mo Mo Mo Mo Mo Mo Mo Mo Mo Mo Mo Mo Mo Mo Mo Mo Mo Mo Mo Mo Mo Mo Mo Mo Mo Mo Mo Mo Mo Mo Mo Mo Mo Mo Mo Mo Mo Mo Mo Mo Mo Mo Mo Mo Mo Mo Mo Mo Mo Mo Mo Mo Mo Mo Mo Mo Mo Mo Mo Mo Mo Mo Mo Mo Mo Mo Mo Mo Mo Mo Mo Mo Mo Mo Mo Mo Mo Mo Mo Mo Mo Mo Mo Mo Mo Mo Mo Mo Mo Mo Mo Mo Mo Mo Mo Mo Mo Mo Mo Mo Mo Mo Mo Mo Mo Mo Mo Mo Mo Mo Mo Mo Mo Mo Mo Mo Mo Mo Mo Mo Mo Mo Mo Mo Mo Mo Mo Mo Mo Mo Mo Mo Mo Mo Mo Mo Mo Mo Mo Mo Mo Mo Mo Mo Mo Mo Nb", "lowest_form_A": [[-1.8, 7.96, 0.54], [-2.78, 10.48, 0.94], [-3.6, 8.12, 23.96], [-3.68, 12.5, 25.0], [1.83, 1.16, 0.54], [0.86, 3.67, 0.94], [0.04, 1.31, 23.96], [-0.04, 5.7, 25.0], [0.92, 7.96, 0.54], [-0.05, 10.48, 0.94], [-0.87, 8.12, 23.96], [-0.95, 12.5, 25.0], [3.65, 7.96, 0.54], [2.68, 10.48, 0.94], [1.86, 8.12, 23.96], [1.78, 12.5, 25.0], [6.38, 7.96, 0.54], [5.41, 10.48, 0.94], [4.58, 8.12, 23.96], [4.51, 12.5, 25.0], [-3.64, 12.81, 2.02], [-3.65, 8.5, 2.87], [-1.82, 10.88, 3.61], [-2.74, 13.32, 4.5], [-2.73, 8.95, 5.32], [-3.63, 11.38, 6.14], [-3.64, 7.01, 7.0], [-1.8, 9.44, 7.84], [-2.7, 11.86, 8.64], [-2.71, 7.5, 9.51], [-1.83, 12.32, 11.07], [-1.76, 7.89, 12.08], [-3.69, 12.51, 13.43], [-3.52, 9.88, 10.33], [-1.83, 7.62, 14.96], [-1.83, 11.93, 15.79], [-3.62, 9.53, 16.64], [-2.73, 7.1, 17.48], [-2.72, 11.47, 18.3], [-1.81, 9.05, 19.12], [-1.82, 13.41, 19.96], [-3.63, 10.98, 20.83], [-2.73, 8.57, 21.6], [-2.74, 12.91, 22.46], [-1.83, 10.53, 23.43], [-0.01, 6.0, 2.03], [-0.02, 1.69, 2.88], [1.82, 4.08, 3.6], [0.89, 6.52, 4.5], [0.9, 2.14, 5.32], [-0.0, 4.57, 6.13], [-0.0, 0.19, 7.0], [1.84, 2.62, 7.81], [0.92, 5.07, 8.59], [0.93, 0.67, 9.5], [-0.05, 3.07, 10.16], [1.84, 5.61, 10.98], [1.88, 1.11, 12.04], [-0.04, 5.76, 13.46], [0.8, 3.11, 14.48], [1.82, 0.76, 15.02], [1.83, 5.16, 15.86], [-0.06, 2.71, 16.72], [0.9, 0.27, 17.47], [0.91, 4.67, 18.32], [1.82, 2.24, 19.13], [1.82, 6.61, 19.96], [0.0, 4.18, 20.83], [0.9, 1.76, 21.6], [0.9, 6.1, 22.46], [1.81, 3.72, 23.43], [-0.92, 12.81, 2.02], [-0.92, 8.5, 2.87], [0.91, 10.88, 3.61], [-0.02, 13.32, 4.51], [-0.01, 8.96, 5.34], [-0.91, 11.37, 6.15], [-0.92, 7.02, 7.0], [0.9, 9.45, 7.88], [0.01, 11.85, 8.67], [0.0, 7.53, 9.51], [-0.87, 9.88, 10.5], [0.88, 12.32, 11.09], [0.97, 7.94, 12.13], [-0.96, 12.51, 13.42], [0.05, 9.97, 13.82], [0.9, 7.66, 14.97], [0.9, 11.92, 15.79], [-0.94, 9.55, 16.55], [-0.0, 7.12, 17.46], [-0.0, 11.46, 18.28], [0.9, 9.05, 19.1], [0.9, 13.4, 19.96], [-0.91, 10.98, 20.82], [0.0, 8.57, 21.6], [-0.01, 12.9, 22.46], [0.9, 10.53, 23.43], [1.81, 12.81, 2.02], [1.81, 8.5, 2.88], [3.63, 10.88, 3.61], [2.71, 13.32, 4.5], [2.71, 8.96, 5.34], [1.82, 11.37, 6.16], [1.82, 7.02, 7.0], [3.62, 9.44, 7.88], [2.74, 11.84, 8.67], [2.74, 7.54, 9.52], [1.83, 9.9, 10.51], [3.62, 12.3, 11.09], [3.72, 7.95, 12.1], [1.79, 12.51, 13.42], [2.75, 9.97, 13.83], [3.62, 7.64, 14.93], [3.63, 11.93, 15.8], [1.79, 9.55, 16.54], [2.73, 7.11, 17.45], [2.73, 11.46, 18.28], [3.62, 9.04, 19.1], [3.63, 13.41, 19.96], [1.82, 10.98, 20.82], [2.72, 8.57, 21.59], [2.72, 12.9, 22.46], [3.63, 10.53, 23.43], [4.54, 12.81, 2.02], [4.54, 8.5, 2.88], [6.36, 10.88, 3.6], [5.44, 13.32, 4.5], [5.44, 8.95, 5.33], [4.54, 11.38, 6.14], [4.54, 7.01, 7.0], [6.34, 9.43, 7.81], [5.45, 11.86, 8.63], [5.46, 7.5, 9.52], [4.54, 9.9, 10.46], [6.35, 12.33, 11.05], [6.43, 7.97, 12.1], [4.53, 12.5, 13.43], [5.45, 9.98, 13.89], [6.32, 7.6, 14.97], [6.33, 11.96, 15.86], [4.5, 9.54, 16.55], [5.44, 7.08, 17.45], [5.44, 11.47, 18.31], [6.34, 9.04, 19.14], [6.36, 13.41, 19.97], [4.54, 10.98, 20.83], [5.45, 8.57, 21.6], [5.45, 12.91, 22.46], [6.36, 10.53, 23.43], [-5.4, 10.43, 12.26], [-2.72, 9.95, 13.77]], "top_of_the_easiest_route_A": [[-1.8, 7.96, 0.54], [-2.78, 10.48, 0.94], [-3.6, 8.12, 23.96], [-3.68, 12.5, 25.0], [1.83, 1.16, 0.54], [0.86, 3.67, 0.94], [0.04, 1.31, 23.96], [-0.04, 5.7, 25.0], [0.92, 7.96, 0.54], [-0.05, 10.48, 0.94], [-0.87, 8.12, 23.96], [-0.95, 12.5, 25.0], [3.65, 7.96, 0.54], [2.68, 10.48, 0.94], [1.86, 8.12, 23.96], [1.78, 12.5, 25.0], [6.38, 7.96, 0.54], [5.41, 10.48, 0.94], [4.58, 8.12, 23.96], [4.51, 12.5, 25.0], [-3.66, 12.81, 2.02], [-3.66, 8.5, 2.87], [-1.83, 10.89, 3.6], [-2.76, 13.32, 4.5], [-2.76, 8.95, 5.32], [-3.66, 11.38, 6.12], [-3.67, 6.99, 6.99], [-1.82, 9.43, 7.8], [-2.74, 11.9, 8.59], [-2.74, 7.44, 9.48], [-3.61, 9.86, 10.03], [-1.9, 12.31, 11.06], [-1.9, 7.96, 12.11], [-3.63, 12.59, 13.51], [-2.5, 10.0, 14.25], [-1.76, 7.57, 14.97], [-1.79, 11.97, 15.86], [-3.62, 9.52, 16.63], [-2.71, 7.1, 17.46], [-2.71, 11.47, 18.31], [-1.8, 9.05, 19.12], [-1.81, 13.41, 19.97], [-3.63, 10.98, 20.84], [-2.72, 8.57, 21.6], [-2.73, 12.91, 22.46], [-1.82, 10.53, 23.43], [-0.02, 6.0, 2.02], [-0.03, 1.69, 2.88], [1.8, 4.08, 3.6], [0.87, 6.52, 4.5], [0.87, 2.14, 5.32], [-0.04, 4.57, 6.14], [-0.04, 0.19, 7.01], [1.76, 2.61, 7.76], [0.87, 5.06, 8.6], [0.87, 0.67, 9.5], [-0.0, 3.09, 10.44], [1.77, 5.67, 10.95], [1.78, 0.95, 12.0], [0.02, 5.64, 13.39], [0.78, 3.13, 14.27], [1.85, 0.79, 14.93], [1.83, 5.15, 15.87], [-0.02, 2.72, 16.63], [0.93, 0.29, 17.44], [0.92, 4.67, 18.31], [1.82, 2.24, 19.12], [1.83, 6.6, 19.97], [0.01, 4.18, 20.83], [0.91, 1.76, 21.6], [0.91, 6.1, 22.46], [1.81, 3.72, 23.43], [-0.93, 12.81, 2.02], [-0.93, 8.5, 2.87], [0.9, 10.88, 3.61], [-0.04, 13.32, 4.51], [-0.03, 8.96, 5.32], [-0.93, 11.38, 6.14], [-0.94, 7.01, 6.99], [0.87, 9.44, 7.88], [-0.03, 11.85, 8.66], [-0.06, 7.54, 9.52], [-0.95, 9.89, 10.46], [0.82, 12.28, 11.08], [0.89, 7.94, 12.14], [-0.96, 12.48, 13.42], [0.1, 9.94, 13.86], [0.91, 7.62, 14.96], [0.92, 11.93, 15.8], [-0.87, 9.53, 16.63], [0.02, 7.11, 17.47], [0.03, 11.47, 18.3], [0.93, 9.05, 19.12], [0.92, 13.41, 19.96], [-0.89, 10.98, 20.83], [0.01, 8.57, 21.6], [0.0, 12.91, 22.46], [0.9, 10.53, 23.43], [1.8, 12.81, 2.02], [1.8, 8.5, 2.88], [3.62, 10.88, 3.61], [2.69, 13.31, 4.5], [2.69, 8.96, 5.34], [1.79, 11.37, 6.16], [1.78, 7.03, 7.0], [3.61, 9.44, 7.89], [2.69, 11.83, 8.67], [2.7, 7.56, 9.51], [1.78, 9.89, 10.51], [3.58, 12.26, 11.07], [3.66, 7.95, 12.11], [1.77, 12.45, 13.42], [2.76, 9.95, 13.83], [3.65, 7.64, 14.96], [3.65, 11.94, 15.78], [1.82, 9.55, 16.55], [2.75, 7.12, 17.47], [2.75, 11.47, 18.28], [3.64, 9.05, 19.1], [3.65, 13.41, 19.96], [1.83, 10.98, 20.82], [2.74, 8.57, 21.6], [2.73, 12.91, 22.46], [3.63, 10.53, 23.43], [4.53, 12.81, 2.02], [4.52, 8.5, 2.88], [6.35, 10.89, 3.61], [5.42, 13.32, 4.5], [5.42, 8.96, 5.34], [4.52, 11.37, 6.16], [4.52, 7.03, 7.01], [6.33, 9.44, 7.88], [5.44, 11.84, 8.66], [5.43, 7.51, 9.54], [4.54, 9.89, 10.51], [6.33, 12.33, 11.06], [6.36, 7.92, 12.12], [4.55, 12.47, 13.4], [5.41, 9.95, 13.87], [6.37, 7.59, 14.96], [6.36, 11.96, 15.83], [4.54, 9.55, 16.55], [5.47, 7.11, 17.46], [5.46, 11.47, 18.29], [6.36, 9.04, 19.11], [6.38, 13.41, 19.96], [4.56, 10.98, 20.83], [5.46, 8.57, 21.59], [5.46, 12.91, 22.46], [6.36, 10.53, 23.43], [2.25, 3.48, 12.35]]}, "notes_on_the_results": {"doubts": ["For Nb as an interstitial, or on a site beside an interstitial Mo atom, at the boundary: its highest hop along [1-45] moves 3 atoms at once, by 7.5 Å in all, in a cell only 9.3 Å wide, so its barrier may depend on that width."]}, "run_times": ["search for forms and paths on the learned potential PET-MAD, 26 runs (127 to 151 atoms): 2 to 3,672 s each on 8 vCPUs (AMD EPYC, Intel Xeon).", "search for forms and paths on the learned potential PET-MAD, 2 runs (149 to 151 atoms): 2,326 to 6,283 s each on 16 vCPUs (AMD EPYC).", "force constants on the learned potential PET-MAD, from which DFT's optimiser starts, 22 runs (149 to 151 atoms): 29 to 301 s each on 8 vCPUs (AMD EPYC, Intel Xeon).", "r²SCAN relaxations of forms, paths and saddles in the DFT code, 28 runs (149 to 151 atoms): 14 to 272 s each on one H100.", "r²SCAN single point, with a search for lower electronic states, in the DFT code, 31 runs (127 to 151 atoms): 33 to 60 s each on one H100.", "PBEsol stresses of the perfect crystal, for its lattice, in the DFT code (1 atoms): 5 s on 16 vCPUs (AMD EPYC).", "PBEsol single point, with a search for lower electronic states, in the DFT code, 14 runs (127 to 151 atoms): 20 to 34 s each on one H100.", "RPBE stresses of the perfect crystal, for its lattice, in the DFT code (1 atoms): 4 s on 16 vCPUs (AMD EPYC).", "RPBE single point, with a search for lower electronic states, in the DFT code, 14 runs (127 to 151 atoms): 16 to 25 s each on one H100.", "r²SCAN single point, with a search for lower electronic states, in the DFT code, 2 runs (128 to 150 atoms): 265 to 811 s each on 16 vCPUs (AMD EPYC).", "PBEsol single point, with a search for lower electronic states, in the DFT code, 2 runs (128 to 150 atoms): 143 to 310 s each on 16 vCPUs (AMD EPYC).", "RPBE single point, with a search for lower electronic states, in the DFT code, 2 runs (128 to 150 atoms): 108 to 314 s each on 16 vCPUs (AMD EPYC).", "r²SCAN relaxations of forms, paths and saddles in the DFT code, 10 runs (127 to 128 atoms): 227 to 2,039 s each on 8 vCPUs (AMD EPYC, AMD EPYC 9755, Intel Xeon, Intel Xeon 6975P-C)."]}